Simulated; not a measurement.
{"series": "Ideal strengths of hexagonal-diamond Ge", "what_changes": "the load", "about": "These values are gathered from the members' own records, and the series may have further members that aren't given here. A pair of members is compared in the methods that have both. The methods disagree on it if two put it in opposite orders, each by more than any stated margin, and it's otherwise too close to tell if one is within that margin. Signs are counted likewise. A percentage is null where the mean size is within the margin. Agreement between methods doesn't show that they're right.", "quantities": [{"quantity": "the peak stress, in GPa", "methods_and_checks": [{"for": ["tension along [0 0 0 1]", "tension along [1 0 -1 0]", "tension along [2 -1 -1 0]"], "about": "The ideal strength is the first peak of the true stress against the engineering strain, along a path that keeps the cell's periodicity and the symmetry that the load leaves. It is an upper bound for a crystal with no defects, and real ones usually fail far below it. Each functional followed its own path in VASP 6.6.1 (a patched build), but any value of HSE06's is an estimate from a single point. On the cases calculated so far, the main method missed its check against published measurements, most of them taken from abstracts or at second hand: the limit in tension should be at least the strength of the best whiskers, nanowires and sheets, and was 2.4 times that at the median of 31 axes. But it was over 10% below in 5, mostly fcc metals along [1 1 0], whose measurements are themselves doubtful. Over all, the order was right in 84% of the pairs whose measurements differ by over 30%."}, {"for": ["shear on (0 0 0 1) along [1 -1 0 0]", "shear on (0 0 0 1) along [2 -1 -1 0]", "shear on (1 0 -1 0) along [-1 2 -1 0]"], "about": "The ideal strength is the first peak of the true stress against the engineering strain, along a path that keeps the cell's periodicity and the symmetry that the load leaves. It is an upper bound for a crystal with no defects, and real ones usually fail far below it. Each functional followed its own path in VASP 6.6.1 (a patched build), but any value of HSE06's is an estimate from a single point. On the cases calculated so far, the main method missed its check against published measurements, most of them taken from abstracts or at second hand: a crystal's lowest limit in shear differed from the stress at an indenter's first pop-in by 38% (1.9 GPa) at the median of 22 crystals, and was the higher in 12, and the order was right in 83% of the pairs whose measurements differ by over 30%."}], "members": [{"member": "tension along [0 0 0 1]", "r2SCAN": 14.6, "PBEsol": 14.0, "RPBE": 11.1, "HSE06": 15.3}, {"member": "tension along [1 0 -1 0]", "r2SCAN": 14.6, "PBEsol": 12.6, "RPBE": 11.3, "HSE06": 15.6}, {"member": "tension along [2 -1 -1 0]", "r2SCAN": 14.2, "PBEsol": 11.4, "RPBE": 11.1, "HSE06": 15.2}, {"member": "shear on (0 0 0 1) along [1 -1 0 0]", "r2SCAN": 7.3, "PBEsol": 5.64, "RPBE": 5.58, "HSE06": 7.97}, {"member": "shear on (0 0 0 1) along [2 -1 -1 0]", "r2SCAN": 7.12, "PBEsol": 5.51, "RPBE": 5.46, "HSE06": 7.59}, {"member": "shear on (1 0 -1 0) along [-1 2 -1 0]", "r2SCAN": 7.63, "PBEsol": 5.8, "RPBE": 5.89, "HSE06": 8.33}], "agreement": {"margin": 0.2, "all methods": {"on_each_member's_sign": {"agree": 6, "disagree": 0}, "on_each_pair's_order": {"agree": 10, "disagree": 1, "too_close_to_tell": 4}}, "PBEsol against r2SCAN": {"on_each_member's_sign": {"agree": 6, "disagree": 0}, "on_each_pair's_order": {"agree": 12, "disagree": 0, "too_close_to_tell": 3}, "mean_difference": -1.75, "mean_absolute_difference_as_percent_of_the_mean_size": 16.0, "mean_absolute_difference_in_changes_between_members_as_percent_of_their_mean_size": 18.7}, "RPBE against r2SCAN": {"on_each_member's_sign": {"agree": 6, "disagree": 0}, "on_each_pair's_order": {"agree": 11, "disagree": 0, "too_close_to_tell": 4}, "mean_difference": -2.5, "mean_absolute_difference_as_percent_of_the_mean_size": 22.9, "mean_absolute_difference_in_changes_between_members_as_percent_of_their_mean_size": 23.2}, "HSE06 against r2SCAN": {"on_each_member's_sign": {"agree": 6, "disagree": 0}, "on_each_pair's_order": {"agree": 12, "disagree": 0, "too_close_to_tell": 3}, "mean_difference": 0.757, "mean_absolute_difference_as_percent_of_the_mean_size": 6.9, "mean_absolute_difference_in_changes_between_members_as_percent_of_their_mean_size": 5.5}}}, {"quantity": "the strain at the peak, in per cent", "methods_and_checks": [{"for": ["tension along [0 0 0 1]", "tension along [1 0 -1 0]", "tension along [2 -1 -1 0]"], "about": "The ideal strength is the first peak of the true stress against the engineering strain, along a path that keeps the cell's periodicity and the symmetry that the load leaves. It is an upper bound for a crystal with no defects, and real ones usually fail far below it. Each functional followed its own path in VASP 6.6.1 (a patched build), but any value of HSE06's is an estimate from a single point. On the cases calculated so far, the main method missed its check against published measurements, most of them taken from abstracts or at second hand: the limit in tension should be at least the strength of the best whiskers, nanowires and sheets, and was 2.4 times that at the median of 31 axes. But it was over 10% below in 5, mostly fcc metals along [1 1 0], whose measurements are themselves doubtful. Over all, the order was right in 84% of the pairs whose measurements differ by over 30%."}, {"for": ["shear on (0 0 0 1) along [1 -1 0 0]", "shear on (0 0 0 1) along [2 -1 -1 0]", "shear on (1 0 -1 0) along [-1 2 -1 0]"], "about": "The ideal strength is the first peak of the true stress against the engineering strain, along a path that keeps the cell's periodicity and the symmetry that the load leaves. It is an upper bound for a crystal with no defects, and real ones usually fail far below it. Each functional followed its own path in VASP 6.6.1 (a patched build), but any value of HSE06's is an estimate from a single point. On the cases calculated so far, the main method missed its check against published measurements, most of them taken from abstracts or at second hand: a crystal's lowest limit in shear differed from the stress at an indenter's first pop-in by 38% (1.9 GPa) at the median of 22 crystals, and was the higher in 12, and the order was right in 83% of the pairs whose measurements differ by over 30%."}], "members": [{"member": "tension along [0 0 0 1]", "r2SCAN": 17.5, "PBEsol": 17.5, "RPBE": 16.4}, {"member": "tension along [1 0 -1 0]", "r2SCAN": 22.5, "PBEsol": 18.8, "RPBE": 20.0}, {"member": "tension along [2 -1 -1 0]", "r2SCAN": 22.5, "PBEsol": 17.5, "RPBE": 22.5}, {"member": "shear on (0 0 0 1) along [1 -1 0 0]", "r2SCAN": 26.3, "PBEsol": 23.1, "RPBE": 24.5}, {"member": "shear on (0 0 0 1) along [2 -1 -1 0]", "r2SCAN": 24.5, "PBEsol": 21.0, "RPBE": 22.9}, {"member": "shear on (1 0 -1 0) along [-1 2 -1 0]", "r2SCAN": 24.5, "PBEsol": 19.2, "RPBE": 21.0}], "agreement": {"margin": 2.0, "all methods": {"on_each_member's_sign": {"agree": 6, "disagree": 0}, "on_each_pair's_order": {"agree": 3, "disagree": 0, "too_close_to_tell": 12}}, "PBEsol against r2SCAN": {"on_each_member's_sign": {"agree": 6, "disagree": 0}, "on_each_pair's_order": {"agree": 4, "disagree": 0, "too_close_to_tell": 11}, "mean_difference": -3.45, "mean_absolute_difference_as_percent_of_the_mean_size": 15.0, "mean_absolute_difference_in_changes_between_members_as_percent_of_their_mean_size": 61.7}, "RPBE against r2SCAN": {"on_each_member's_sign": {"agree": 6, "disagree": 0}, "on_each_pair's_order": {"agree": 6, "disagree": 0, "too_close_to_tell": 9}, "mean_difference": -1.75, "mean_absolute_difference_as_percent_of_the_mean_size": 7.6, "mean_absolute_difference_in_changes_between_members_as_percent_of_their_mean_size": 42.1}}}]}